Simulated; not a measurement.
{"property": "how strain changes a point defect's energies", "host": "silicon", "formula": "Si", "defect": "Zn on a site of Si paired with an interstitial Cu", "symbol": "Zn_Si–Cu_i", "method": "Plane-wave PAW DFT, in a supercell of 256 sites with one k-point away from Γ, Gaussian smearing of 0.01 eV and no symmetry, at 0 K and without vibrations, dispersion or spin–orbit coupling. Each charge starts from its own lowest site, structure and spin, which a search of many sites, rebonded shapes and random moves had found in r²SCAN and HSE06, without strain and with an older build. Other low shapes or spins were tried again here, and any that came lower was taken. HSE06 relaxed the atoms to 0.005 eV/Å without strain, and to 0.01 at each strain of the series. DD-r²SCAN and r²SCAN each moved the atoms again, without strain. Each method has its own lattice and elastic constants, and its cutoff's middle is 390 eV in HSE06, 450 eV in DD-r²SCAN and 450 eV in r²SCAN. DD-r²SCAN is a dielectric-dependent global hybrid on r²SCAN, whose 8.5% of exact exchange is the inverse of r²SCAN's optical permittivity. G₀W₀ gives only the slope of the host's gap, on r²SCAN's orbitals and lattice and among 6×6×6 k-points, and warned that its gap or screening isn't converged. Each relaxed cell was searched for lower electronic states, with an open shell's net spin held. A strained one starts from the unstrained structure and magnetic order, so another form may come lower under strain. Dipoles come from the stress less the perfect supercell's, averaged over the defect's own symmetry. Charged formation energies have Kumagai and Oba's correction, with r²SCAN's static permittivity and its slope in the strain. Their dipoles take the band edge's own slope, in place of the program's estimated offset.", "known_error": "Against measurements, and as a share of their mean size, HSE06 missed the volumes of 12 dopants in Si, Ge, GaAs and diamond by 20% on average, the pressure shifts of 16 levels in Si, Ge, GaAs and InP by 19%, and the traceless dipoles of 6 defects in Si and diamond by 26%, with every clear sign right. Most of those levels' shifts are largely the band's own. No other host was checked, and so no oxide or nitride.", "definitions": "Strain and stress are positive in tension. The conventional cell's a lies along x and its b in the plane of x and y, and tensors are listed as xx, yy, zz, yz, xz and xy. The elastic dipole is minus the formation energy's slope in the strain, with the atoms' chemical potentials fixed. The relaxation volume is that energy's slope in the pressure, where 1 Å³ is 6.24 meV/GPa. It's the crystal's change of volume at a fixed number of sites. An atom's listed neighbours are only its nearest, and may leave out bonds that are over about a tenth longer. A charged defect's values depend on where its electrons go, and have the Fermi level tied to the valence band's top unless they name the conduction band. Where a strain splits either edge, dipoles and slopes take its mean, while the series takes the highest valence state and the lowest conduction one. Under biaxial strain the crystal is a film on the named plane with a free face, and under uniaxial stress a bar along the named direction with free sides, both by linear elasticity. Slopes are for the printed orientation under each equivalent plane or direction. The series takes at each sign the one that lowers the energy most, as if the defect could turn. Each charge is oriented and turned by itself, so the difference of two charges' printed slopes needn't be a level's.", "notes": ["At the charge +1: Another spin lay close in the search, so the spin is uncertain."], "host_crystal": {"space_group": "Fd-3m", "a_b_c_Å": {"HSE06": [5.439, 5.439, 5.439], "DD-r²SCAN": [5.438, 5.438, 5.438], "r²SCAN": [5.444, 5.444, 5.444]}, "volume_per_atom_Å3": {"HSE06": 20.11, "DD-r²SCAN": 20.1, "r²SCAN": 20.17}, "bulk_modulus_GPa": {"HSE06": 98, "DD-r²SCAN": 99, "r²SCAN": 97}, "elastic_constants_in_HSE06_GPa": {"C11": 169, "C12": 63, "C44": 81}, "band_gap_eV": {"HSE06": 1.14, "DD-r²SCAN": 1.13, "r²SCAN": 0.77}, "gap_under_pressure_meV_per_GPa": {"HSE06": -17.8, "DD-r²SCAN": -17.0, "r²SCAN": -17.7, "G₀W₀": -15.4}, "dipole_to_add_per_unit_charge_for_the_conduction_band_in_HSE06_eV": [-1.7, -1.7, -1.7, 0.0, 0.0, 0.0]}, "states": [{"charge": 1, "net_spin_μB": 2, "structure_in_HSE06": {"point_group_within_0.04_Å": "3m", "in_words": "One Cu lies between the sites, with 1 Zn at 2.34 Å and 6 Si at 2.55 to 2.58 Å. One Zn has 1 Si at 2.27 Å, 1 Cu at 2.34 Å and 3 Si at 2.56 Å, and lies 0.28 Å from a site of Si, which in the perfect crystal has 4 neighbours at a mean 2.35 Å. The largest moments, in μB, are 0.20 on Zn, 0.20 on Si, 0.20 on Si and 0.20 on Si.", "nearest_atoms_Å": ["Cu 0.68 0.68 -0.68", "Zn -0.68 -0.68 0.68", "Si -1.99 -1.99 1.99", "Si -0.52 2.27 -2.27", "Si 2.27 -0.52 -2.27", "Si -1.88 0.92 -0.92", "Si 0.92 -1.88 -0.92", "Si 0.92 0.92 1.88", "Si 2.27 2.27 0.52"]}, "Bader_charges_and_volumes_in_HSE06": "Cu +0.13 e and 13.1 Å³; Zn +0.15 e and 17.2 Å³", "elastic_dipole_eV": {"HSE06": [5.7, 5.7, 5.7, -3.3, -3.3, 3.3], "DD-r²SCAN": [4.8, 4.8, 4.8, -3.3, -3.3, 3.3], "r²SCAN": [4.4, 4.4, 4.4, -3.3, -3.3, 3.3]}, "relaxation_volume_Å3": {"HSE06": 9.3, "DD-r²SCAN": 7.8, "r²SCAN": 7.3}, "relaxation_volume_with_the_Fermi_level_at_the_conduction_band_Å3": {"HSE06": 6.4, "DD-r²SCAN": 5.1, "r²SCAN": 4.5}, "slopes_of_the_formation_energy": {"meV_per_%_of_biaxial_strain": {"(0 0 1), (0 1 0), (1 0 0)": {"HSE06": -71, "DD-r²SCAN": -61, "r²SCAN": -56}}, "meV_per_%_of_strain_under_uniaxial_stress": {"[1 1 0], [1 0 -1], [0 1 -1]": {"HSE06": -68, "DD-r²SCAN": -63, "r²SCAN": -61}, "[1 -1 0], [0 1 1], [1 0 1]": {"HSE06": 2, "DD-r²SCAN": 6, "r²SCAN": 8}}}}, {"charge": 0, "net_spin_μB": 1, "structure_in_HSE06": {"point_group_within_0.04_Å": "m", "in_words": "One Zn has 1 Si at 2.27 Å, 1 Cu at 2.32 Å, 2 Si at 2.45 Å and 1 Si at 2.63 Å, and lies 0.29 Å from a site of Si, which in the perfect crystal has 4 neighbours at a mean 2.35 Å. One Cu lies between the sites, with 1 Zn at 2.32 Å and 6 Si at 2.50 to 2.59 Å. The largest moments, in μB, are 0.22 on Si and 0.10 on Zn.", "nearest_atoms_Å": ["Zn 0.60 0.70 0.70", "Cu -0.60 -0.70 -0.70", "Si 2.02 1.96 1.96", "Si -0.81 1.86 -0.93", "Si -0.81 -0.93 1.86", "Si 0.54 -2.27 -2.27", "Si 1.91 -0.91 -0.91", "Si -2.23 0.54 -2.27", "Si -2.23 -2.27 0.54"]}, "Bader_charges_and_volumes_in_HSE06": "Zn +0.14 e and 16.8 Å³; Cu +0.13 e and 12.9 Å³", "elastic_dipole_eV": {"HSE06": [3.9, 5.9, 5.9, -0.1, 3.3, 3.3], "DD-r²SCAN": [3.0, 5.1, 5.1, -0.1, 3.3, 3.3], "r²SCAN": [2.5, 4.7, 4.7, -0.1, 3.2, 3.2]}, "relaxation_volume_Å3": {"HSE06": 8.5, "DD-r²SCAN": 7.1, "r²SCAN": 6.6}, "slopes_of_the_formation_energy": {"meV_per_%_of_biaxial_strain": {"(0 0 1), (0 1 0)": {"HSE06": -54, "DD-r²SCAN": -43, "r²SCAN": -38}, "(1 0 0)": {"HSE06": -88, "DD-r²SCAN": -80, "r²SCAN": -76}}, "meV_per_%_of_strain_under_uniaxial_stress": {"[1 1 0], [1 0 1]": {"HSE06": -60, "DD-r²SCAN": -55, "r²SCAN": -52}, "[1 -1 0], [1 0 -1]": {"HSE06": 10, "DD-r²SCAN": 15, "r²SCAN": 16}, "[0 1 1]": {"HSE06": -40, "DD-r²SCAN": -36, "r²SCAN": -35}, "[0 1 -1]": {"HSE06": -43, "DD-r²SCAN": -39, "r²SCAN": -37}}}}, {"charge": -1, "net_spin_μB": 0, "structure_in_HSE06": {"point_group_within_0.04_Å": "3m", "in_words": "One Zn has 1 Si at 2.27 Å, 1 Cu at 2.31 Å and 3 Si at 2.45 Å, and lies 0.23 Å from a site of Si, which in the perfect crystal has 4 neighbours at a mean 2.35 Å. One Cu lies between the sites, with 1 Zn at 2.31 Å and 6 Si at 2.53 to 2.57 Å.", "nearest_atoms_Å": ["Zn -0.67 0.67 -0.67", "Cu 0.67 -0.67 0.67", "Si -1.98 1.98 -1.98", "Si 0.83 1.89 0.83", "Si 0.83 -0.83 -1.89", "Si -1.89 -0.83 0.83", "Si -0.59 -2.22 2.22", "Si 2.23 0.59 2.22", "Si 2.23 -2.22 -0.59"]}, "Bader_charges_and_volumes_in_HSE06": "Zn +0.13 e and 16.3 Å³; Cu +0.15 e and 12.6 Å³", "elastic_dipole_eV": {"HSE06": [4.7, 4.7, 4.7, -1.0, 1.0, -1.0], "DD-r²SCAN": [3.9, 3.9, 3.9, -0.9, 0.9, -0.9], "r²SCAN": [3.5, 3.5, 3.5, -0.9, 0.9, -0.9]}, "relaxation_volume_Å3": {"HSE06": 7.7, "DD-r²SCAN": 6.2, "r²SCAN": 5.8}, "relaxation_volume_with_the_Fermi_level_at_the_conduction_band_Å3": {"HSE06": 10.5, "DD-r²SCAN": 9.0, "r²SCAN": 8.7}, "slopes_of_the_formation_energy": {"meV_per_%_of_biaxial_strain": {"(0 0 1), (0 1 0), (1 0 0)": {"HSE06": -59, "DD-r²SCAN": -49, "r²SCAN": -45}}, "meV_per_%_of_strain_under_uniaxial_stress": {"[1 1 0], [1 0 -1], [0 1 1]": {"HSE06": -17, "DD-r²SCAN": -13, "r²SCAN": -11}, "[1 -1 0], [1 0 1], [0 1 -1]": {"HSE06": -38, "DD-r²SCAN": -33, "r²SCAN": -30}}}}], "levels": [{"transition": "(+1/0)", "notes": ["In r²SCAN it lies outside the gap."], "above_the_valence_band_eV": {"HSE06": 0.07, "DD-r²SCAN": 0.06, "r²SCAN": -0.07}, "growth_of_its_distance_from_the_valence_band_meV_per_GPa": {"HSE06": -5, "DD-r²SCAN": -4, "r²SCAN": -4}, "growth_of_its_distance_from_the_conduction_band_meV_per_GPa": {"HSE06": -13, "DD-r²SCAN": -13, "r²SCAN": -13}}, {"transition": "(0/-1)", "above_the_valence_band_eV": {"HSE06": 0.37, "DD-r²SCAN": 0.36, "r²SCAN": 0.21}, "growth_of_its_distance_from_the_valence_band_meV_per_GPa": {"HSE06": -5, "DD-r²SCAN": -5, "r²SCAN": -5}, "growth_of_its_distance_from_the_conduction_band_meV_per_GPa": {"HSE06": -13, "DD-r²SCAN": -12, "r²SCAN": -13}}], "agreement_of_the_methods": "Each of the defect's volumes and slopes has 3 methods. Of the 21 that aren't close to zero, they agree on every sign, and their range is a median 21% of the largest size. They agree on the order of the charges' volumes.", "series_in_HSE06": {"hydrostatic_pressure": {"volume_change_%": [-1.5, 0.0, 1.5], "pressure_GPa": [1.52, 0.0, -1.42], "band_gap_eV": [1.109, 1.136, 1.162], "charge_+1": {"change_in_formation_energy_meV": [85, 0, -85], "the_same_at_the_conduction_band_meV": [58, 0, -59], "mean_distance_from_Cu_to_its_1_nearest_Zn_Å": [2.34, 2.343, 2.346], "mean_distance_from_Zn_to_its_1_nearest_Si_Å": [2.264, 2.273, 2.281]}, "charge_0": {"change_in_formation_energy_meV": [78, 0, -78], "mean_distance_from_Zn_to_its_3_nearest_Si_Å": [2.38, 2.391, 2.403], "mean_distance_from_Cu_to_its_1_nearest_Zn_Å": [2.323, 2.323, 2.323]}, "charge_-1": {"change_in_formation_energy_meV": [70, 0, -70], "mean_distance_from_Zn_to_its_4_nearest_Si_Å": [2.392, 2.406, 2.42], "mean_distance_from_Cu_to_its_1_nearest_Zn_Å": [2.309, 2.311, 2.311]}, "(+1/0)_above_the_valence_band_eV": [0.06, 0.067, 0.074], "(0/-1)_above_the_valence_band_eV": [0.362, 0.37, 0.377]}, "biaxial_strain_on_(0 0 1)_unless_another_is_named": {"strain_%": [-2.0, -1.0, 0.0, 1.0, 2.0], "stress_GPa": [-3.92, -1.9, 0.0, 1.8, 3.49], "volume_change_per_unit_strain": 1.26, "band_gap_eV": [0.89, 1.015, 1.136, 0.965, 0.799], "rise_of_the_valence_top_beyond_its_mean_slope_meV": [97, 46, 0, 86, 169], "what_spin–orbit_coupling_would_add_to_that_rise_meV": [0, 0, 0, -14, -16], "charge_+1": {"change_in_formation_energy_meV": [170, 102, 0, 2, -18], "the_same_at_the_conduction_band_meV": [-76, -19, 0, -169, -355], "mean_distance_from_Cu_to_its_1_nearest_Zn_Å": [2.34, 2.341, 2.343, 2.343, 2.344], "mean_distance_from_Zn_to_its_1_nearest_Si_Å": [2.268, 2.267, 2.273, 2.28, 2.288]}, "charge_0": {"plane": ["(0 0 1)", "(0 0 1)", null, "(1 0 0)", "(1 0 0)"], "change_in_formation_energy_meV": [41, 30, 0, -96, -203], "mean_distance_from_Zn_to_its_3_nearest_Si_Å": [2.389, 2.401, 2.391, 2.402, 2.413], "mean_distance_from_Cu_to_its_1_nearest_Zn_Å": [2.328, 2.326, 2.323, 2.327, 2.33]}, "charge_-1": {"change_in_formation_energy_meV": [10, 10, 0, -148, -302], "mean_distance_from_Zn_to_its_4_nearest_Si_Å": [2.384, 2.395, 2.406, 2.418, 2.432], "mean_distance_from_Cu_to_its_1_nearest_Zn_Å": [2.308, 2.309, 2.311, 2.31, 2.309]}, "(+1/0)_above_the_valence_band_eV": [-0.061, -0.004, 0.067, -0.031, -0.118], "notes": ["At -2%, -1%, +1% and +2%, (+1/0) lies in the valence band, so the charge +1 isn't stable in the gap there, though the supercell holds it."], "(0/-1)_above_the_valence_band_eV": [0.339, 0.35, 0.37, 0.317, 0.271]}, "uniaxial_stress_along_[1 1 0]_unless_another_is_named": {"strain_%": [-1.0, 0.0, 1.0], "stress_GPa": [-1.76, 0.0, 1.7], "volume_change_per_unit_strain": 0.59, "band_gap_eV": [1.027, 1.136, 1.048], "rise_of_the_valence_top_beyond_its_mean_slope_meV": [74, 0, 40], "what_spin–orbit_coupling_would_add_to_that_rise_meV": [-13, 0, -5], "charge_+1": {"direction": ["[1 -1 0]", null, "[1 1 0]"], "change_in_formation_energy_meV": [67, 0, -34], "the_same_at_the_conduction_band_meV": [-42, 0, -122], "mean_distance_from_Cu_to_its_1_nearest_Zn_Å": [2.343, 2.343, 2.344], "mean_distance_from_Zn_to_its_1_nearest_Si_Å": [2.271, 2.273, 2.279]}, "charge_0": {"direction": ["[1 -1 0]", null, "[1 1 0]"], "change_in_formation_energy_meV": [-32, 0, -62], "mean_distance_from_Zn_to_its_3_nearest_Si_Å": [2.412, 2.391, 2.4], "mean_distance_from_Cu_to_its_1_nearest_Zn_Å": [2.324, 2.323, 2.321]}, "charge_-1": {"direction": ["[1 1 0]", null, "[1 -1 0]"], "change_in_formation_energy_meV": [-59, 0, -79], "mean_distance_from_Zn_to_its_4_nearest_Si_Å": [2.403, 2.406, 2.414], "mean_distance_from_Cu_to_its_1_nearest_Zn_Å": [2.307, 2.311, 2.308]}, "(+1/0)_above_the_valence_band_eV": [-0.032, 0.067, 0.039], "notes": ["At -1%, (+1/0) lies in the valence band, so the charge +1 isn't stable in the gap there, though the supercell holds it."], "(0/-1)_above_the_valence_band_eV": [0.343, 0.37, 0.352]}}, "run_times": ["r²SCAN relaxation and search for lower states of the perfect supercell, in the DFT code (256 atoms): 158 s on 16 vCPUs (AMD EPYC).", "r²SCAN relaxation, in the DFT code, 2 runs (257 atoms): 167 to 270 s each on 8 vCPUs (AMD EPYC).", "HSE06 relaxation and search for lower states of the perfect supercell, in the DFT code (256 atoms): 30 s on one H200.", "HSE06 relaxation, in the DFT code, 2 runs (257 atoms): 21 to 26 s each on one H100.", "HSE06 relaxation and search for lower states, in the DFT code, 3 runs (257 atoms): 53 to 92 s each on one H100.", "HSE06 relaxations and searches for lower states under strain of the perfect supercell, in the DFT code, 2 runs (256 atoms): 59 to 105 s each on one H100.", "HSE06 relaxations and searches for lower states under strain of the perfect supercell, in the DFT code, 3 runs (256 atoms): 61 to 110 s each on one H200.", "HSE06 relaxations and searches for lower states under strain, in the DFT code, 3 runs (257 atoms): 331 to 391 s each on one H100.", "DD-r²SCAN relaxation and search for lower states of the perfect supercell, in the DFT code (256 atoms): 47 s on one H200.", "DD-r²SCAN relaxation and search for lower states, in the DFT code, 3 runs (257 atoms): 62 to 96 s each on one H100.", "r²SCAN relaxation and search for lower states, in the DFT code, 3 runs (257 atoms): 255 to 635 s each on 16 vCPUs (AMD EPYC, Intel Xeon)."]}